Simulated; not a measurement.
{"property": "nucleation of a metal on a surface: a small cluster, flat against heaped", "metal": "Ag", "atoms": 2, "substrate": "bare TiC(100)", "series": ["Ag clusters on bare TiC(100), by the number of atoms", "Clusters of 2 atoms on bare TiC(100), by the metal", "Clusters of 2 Ag atoms, by the substrate"], "slab": "The slab was cut from the bulk crystal, with 4 atomic layers. The lowest 2 are held at the bulk's places. Its cell has 104 atoms. ", "method": "Plane-wave PAW DFT, with a dipole correction, a 3×3 k-mesh and 0.15 eV of Gaussian smearing, from which the energies are extrapolated to none. r²SCAN+rVV10 (cutoff 450 eV) chose the structures. RPBE (420 eV) and PBEsol (420 eV) relaxed those again wherever they give a value, with no wider search. All are on r²SCAN+rVV10's lattice. In the DFT code each final energy had a search for lower electronic states with collinear spins, which doesn't try every magnetic order. There is no spin–orbit, zero-point or thermal term, and no vibrations were calculated. The free atom is in each method's lowest state, which needn't be the real atom's.", "search": "The learned potentials PET-MAD-S v1.6.0 and PET-OMat-S v1.0.0 (with D3) and a third one relaxed 350 random, grown and altered starts, and any that split or came within 4.3 Å of its periodic image was dropped. r²SCAN+rVV10 at 450 eV on a 2×2 k-mesh shifted off Γ began to relax 12 of their low structures, and went on with 6, of which 4 had the full settings. A potential also chose some of the relaxations' steps, but every structure here ends on DFT's own forces (at most 0.06 eV/Å, or 0.08 in the other relaxed methods).", "definitions": "A cluster is heaped if an atom sits on top of others, or stands over 1.2 Å above one and clearly further from the slab, so an upright one counts. Any other is called flat, and can be tilted, puckered or even three-dimensional. Either may be a saddle. One under which a bond of the slab has parted counts apart, as reacted. Reactions, alloying and defects weren't searched for. But for their difference, the energies are of the lower of flat and heaped, and a positive binding is a gain.", "known_errors": "This method missed our own marks against measurements. In r²SCAN+rVV10, dimers' binding on metals had a median error of 47% (0.09 eV; always guessing the measured median gives 34%), too strong in 6 of 14, with the right sign in 10 of 11 changes over 0.1 eV. Lone atoms' binding, nearly all on metals, had a median error of 26% (0.53 eV; always guessing the measured median gives 15%), too strong in 21 of 26, with the right sign in 48 of 62 changes over 0.1 eV. Whether the flat cluster of six is the lower gave the observed wetting in 50 of 59 pairs, and wrongly said 'wets' in 9 and 'does not wet' in 0, while guessing that metals alone are wetted gets 50. No nitride, silica or passivated face was among these. A search of twice the effort from another seed, on 25 random pairs of this sort, ended over 0.1 eV lower for 8 of 129 structures and as much higher for 1 (by at most 1.2 eV, or 11% of that one's binding against free atoms). It found 6 forms that the first hadn't, and missed 3. With a denser mesh (and a metal one layer thicker) or a wider sheet, the binding per atom of 12 clusters of four against free atoms moved by at most 0.09 eV (2%). Heaped less flat moved by at most 0.11 eV (10% of its mean size), but for one case whose new search missed the lowest heap, by 2.0 eV.", "energies_eV": {"heaped less flat, for the whole cluster (positive if flat is lower)": {"r²SCAN+rVV10": 0.69, "RPBE": 0.04, "PBEsol": 0.6}, "binding per atom, against lone adatoms": {"r²SCAN+rVV10": 0.25, "RPBE": 0.18, "PBEsol": 0.24}, "binding of the last atom, against a lone adatom": {"r²SCAN+rVV10": 0.5, "RPBE": 0.36, "PBEsol": 0.47}, "energy per atom over the bulk metal": {"r²SCAN+rVV10": 1.1, "RPBE": 0.81, "PBEsol": 1.04}, "binding per atom, against free atoms": {"r²SCAN+rVV10": 2.07, "RPBE": 1.2, "PBEsol": 2.05}}, "agreement_on_the_sign": {"heaped less flat, for the whole cluster (positive if flat is lower)": "too close to tell, as a value is within 0.05 eV of zero", "binding per atom, against lone adatoms": "all 3 methods agree"}, "structures_in_r²SCAN+rVV10": {"surface_cell_ang": [[11.02, 0.0], [0.0, 11.02]], "flat": {"shape": "a line", "raised_atoms": 0, "distances_between_neighbours_ang": [2.69], "each_atom's_nearest_in_the_slab_ang": ["C 2.16", "C 2.16"], "heights_over_the_clean_slab's_highest_atom_but_H_ang": [2.15, 2.15], "largest_move_of_a_slab_atom_but_H_ang": 0.04, "bader_charge_e": 0.09, "atoms'_Hirshfeld_moments_muB": [0.3, 0.3], "moment_of_the_cell_muB": 1.0, "work_function_eV": 4.15, "binding_within_the_cluster_lifted_off_and_frozen_eV": 1.7, "binding_of_that_frozen_cluster_to_the_slab_eV": 2.44, "distance_to_its_periodic_image_ang": 8.9, "atoms_from_its_middle_ang": ["Ag -0.75 -1.12 0.00", "Ag 0.75 1.12 0.00"], "nearest_slab_atoms_ang": ["C -0.86 -1.30 -2.15", "C 0.87 1.30 -2.15", "Ti -1.30 0.87 -2.25", "Ti 1.31 -0.87 -2.25", "Ti 0.43 3.41 -2.27", "Ti -2.99 -1.71 -2.27", "Ti -0.42 -3.42 -2.27", "Ti 2.99 1.71 -2.27"]}, "heaped": {"shape": "a line", "raised_atoms": 1, "distances_between_neighbours_ang": [2.55], "each_atom's_nearest_in_the_slab_ang": ["C 4.70", "C 2.15"], "heights_over_the_clean_slab's_highest_atom_but_H_ang": [4.68, 2.13], "largest_move_of_a_slab_atom_but_H_ang": 0.02, "bader_charge_e": -0.15, "atoms'_Hirshfeld_moments_muB": [0.0, 0.0], "moment_of_the_cell_muB": 0.0, "work_function_eV": 4.73, "binding_within_the_cluster_lifted_off_and_frozen_eV": 1.78, "binding_of_that_frozen_cluster_to_the_slab_eV": 1.67, "distance_to_its_periodic_image_ang": 11.0, "atoms_from_its_middle_ang": ["Ag 0.01 -0.06 1.27", "Ag -0.01 0.06 -1.27"], "nearest_slab_atoms_ang": ["C -0.02 0.11 -3.43", "Ti 0.41 -2.03 -3.50", "Ti -2.15 -0.32 -3.50", "Ti 2.12 0.53 -3.50", "Ti -0.45 2.24 -3.51"]}}, "lone_adatom": {"binding_against_the_free_atom_eV": {"r²SCAN+rVV10": 1.82, "RPBE": 1.02, "PBEsol": 1.82}, "in_r²SCAN+rVV10": {"each_atom's_nearest_in_the_slab_ang": ["C 2.09"], "heights_over_the_clean_slab's_highest_atom_but_H_ang": [2.11], "largest_move_of_a_slab_atom_but_H_ang": 0.03, "bader_charge_e": 0.19, "atoms'_Hirshfeld_moments_muB": [0.0], "moment_of_the_cell_muB": 0.0, "work_function_eV": 3.76}}, "free_atom's_unpaired_electrons": {"r²SCAN+rVV10": 1.0, "RPBE": 1.0, "PBEsol": 1.0}, "bulk_metal_cohesive_energy_eV": {"r²SCAN+rVV10": 3.17, "RPBE": 2.02, "PBEsol": 3.09}, "clean_slab_in_r²SCAN+rVV10": {"work_function_eV": 4.5}, "run_times": ["relaxations with a learned potential, and not DFT, 5 runs (105 to 106 atoms): 1 to 8 s each on one shared H100.", "search for a cluster's structures on the learned potential PET-MAD-S v1.6.0, 2 runs (105 to 106 atoms): 213 to 220 s each on 8 vCPUs (AMD EPYC, Intel Xeon).", "search for a cluster's structures on the learned potential PET-OMat-S v1.0.0, 2 runs (105 to 106 atoms): 163 to 168 s each on 8 vCPUs (AMD EPYC).", "r²SCAN+rVV10 points of a first look at a cluster, in the DFT code, 6 runs (105 to 106 atoms): 88 to 149 s each on 8 vCPUs (AMD EPYC, AMD EPYC 9755, Intel Xeon).", "r²SCAN+rVV10 points of a first look at a cluster (first steps chosen on PET-MAD-S v1.6.0, corrected to them), in the DFT code, 3 runs (106 atoms): 97 to 212 s each on 8 vCPUs (AMD EPYC, Intel Xeon).", "r²SCAN+rVV10 points of a first look at a cluster (first steps chosen on PET-OMat-S v1.0.0, corrected to them), in the DFT code, 5 runs (105 to 106 atoms): 103 to 155 s each on 8 vCPUs (AMD EPYC, AMD EPYC 9755).", "r²SCAN+rVV10 points that relax a cluster (first steps chosen on PET-OMat-S v1.0.0, corrected to them), in the DFT code (106 atoms): 333 s on 8 vCPUs (AMD EPYC 9755).", "r²SCAN+rVV10 points that relax a cluster, with the search for lower states (first steps chosen on PET-MAD-S v1.6.0, corrected to them), in the DFT code, 3 runs (106 atoms): 398 to 1,081 s each on 32 vCPUs (AMD EPYC).", "r²SCAN+rVV10 points that relax a cluster, with the search for lower states (first steps chosen on PET-OMat-S v1.0.0, corrected to them), in the DFT code, 2 runs (105 to 106 atoms): 700 to 1,515 s each on 32 vCPUs (AMD EPYC 9755, Intel Xeon).", "RPBE points that relax a cluster, with the search for lower states (first steps chosen on PET-MAD-S v1.6.0, corrected to them), in the DFT code, 2 runs (106 atoms): 265 to 329 s each on 32 vCPUs (AMD EPYC, Intel Xeon).", "PBEsol points that relax a cluster, with the search for lower states (first steps chosen on PET-MAD-S v1.6.0, corrected to them), in the DFT code, 2 runs (106 atoms): 351 to 670 s each on 32 vCPUs (AMD EPYC, Intel Xeon).", "r²SCAN+rVV10 single points of a cluster lifted off its slab, with the search for lower states, in the DFT code, 2 runs (2 atoms): 64 to 70 s each on 8 vCPUs (Intel Xeon).", "r²SCAN+rVV10 relaxation of a clean slab (104 atoms): 403 s on 16 vCPUs (AMD EPYC).", "test of whether clusters break a slab's bonds, on the learned potential PET-MAD-S v1.6.0 (108 atoms): 143 s on 4 vCPUs (Intel Xeon).", "test of whether clusters break a slab's bonds, on the learned potential PET-OMat-S v1.0.0 (108 atoms): 72 s on 4 vCPUs (Intel Xeon).", "drawing of a cluster's random starts, 14 runs (105 to 110 atoms): 3 to 5 s each on 4 vCPUs (AMD EPYC, Intel Xeon).", "RPBE relaxation of a clean slab, 2 runs (104 atoms): 24 to 392 s each on 16 vCPUs (AMD EPYC).", "RPBE points that relax a cluster, with the search for lower states (first steps chosen on PET-OMat-S v1.0.0, corrected to them), in the DFT code (105 atoms): 400 s on 32 vCPUs (AMD EPYC 9755).", "PBEsol relaxation of a clean slab, 2 runs (104 atoms): 23 to 453 s each on 16 vCPUs (AMD EPYC).", "PBEsol points that relax a cluster, with the search for lower states (first steps chosen on PET-OMat-S v1.0.0, corrected to them), in the DFT code (105 atoms): 473 s on 32 vCPUs (Intel Xeon).", "r²SCAN+rVV10 single point of a clean slab, with the search for lower states, in the DFT code (104 atoms): 398 s on 16 vCPUs (AMD EPYC).", "r²SCAN+rVV10 states of a free atom in the DFT code (1 atoms): 28 s on 8 vCPUs (AMD EPYC).", "r²SCAN+rVV10 relaxation of a bulk metal in the DFT code (1 atoms): 8 s on 8 vCPUs (AMD EPYC).", "RPBE single point of a clean slab, with the search for lower states, in the DFT code (104 atoms): 231 s on 16 vCPUs (AMD EPYC).", "RPBE states of a free atom in the DFT code (1 atoms): 10 s on 8 vCPUs (AMD EPYC).", "RPBE relaxation of a bulk metal in the DFT code (1 atoms): 8 s on 8 vCPUs (AMD EPYC).", "PBEsol single point of a clean slab, with the search for lower states, in the DFT code (104 atoms): 243 s on 16 vCPUs (AMD EPYC).", "PBEsol states of a free atom in the DFT code (1 atoms): 9 s on 8 vCPUs (AMD EPYC).", "PBEsol relaxation of a bulk metal in the DFT code (1 atoms): 8 s on 8 vCPUs (AMD EPYC)."]}